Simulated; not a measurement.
{"material": "Fm-3m Rb₂Se(111) on Fd-3m Si(111)", "family": "junctions of semiconductors and insulators", "design": {"substrate": "Si", "film": "Rb2Se", "fit": 1}, "method": "One abrupt interface between two stoichiometric slabs in vacuum, at 0 K, with the film strained to the substrate. Indices are on the axes of each space group's standard setting. Each crystal was relaxed beforehand in r²SCAN+rVV10 in VASP. The learned potential PET-MAD ranked its faces and endings, and with D3 chose the arrangement, and but for magnetic metals and some other magnets set the film's thinning and inner displacements and each slab's far face, which DFT holds as they are. r²SCAN+rVV10 in our DFT code (PAW, 480 eV, dipole correction) relaxed up to 6 Å on each side of the interface, and the same atoms of each slab alone, for up to three pairs of endings. The values are those of the pair with the highest work of separation less the cost of its two cuts, which is the potential's. A bare slab of diamond, Si, Ge or SiC is then run again, as a single point, from parallel and opposed spins on its atoms that lack a fourth neighbour. If that lowers it by over 0.02 J/m², the joined cell is run from the same start. A cell that spin lowers by over 0.005 J/m², and leaves with a force of over 0.3 eV/Å, is relaxed again with it, and each cell's lowest state counts. That is done for the first pair of endings, and for any other that trails it by less than the first's bare slabs gain plus 0.15 J/m², and their ranking then counts each joined cell's gain too. Band edges are those of the unstrained bulk crystals in HSE06, plus any spin–orbit shift, lined up by the atoms' potentials in each slab's middle, and followed to the interface along any field there. The spin–orbit shifts of Rb₂Se are from r²SCAN in VASP.", "check_against_measurements": {"summary": "The valence offsets were compared with published measurements on 103 pairs, whatever face was measured, and the conduction offsets on 40, many of them derived from measured gaps. They were 0.91 and 0.93 eV off (root mean square). Half of the valence offsets were within 0.38 eV, but 19 missed by over 1 eV, and the worst by 3.9 eV. Sorted afterwards, those with a face that is said to be made neutral by a partly filled plane, or with a warning of a field, did no better than predicting no change, and those with a gap of over 6 eV were about 1.2 eV off. The work and the dipole are unchecked. About a fifth of the library was added after this comparison: most of its magnets, ordered alloys and semimetals, every crystal of over 24 atoms, and those with Pr, Nd or a noble gas.", "properties": {"valence offset": {"bar": "missed, with a mean error in a change of 0.92 eV, against a bar of 0.35 and 1.76 for predicting no change", "least_change_taken_as_resolved": "0.95 eV"}, "conduction offset": {"bar": "missed, with a mean error in a change of 0.70 eV, against a bar of 0.35 and 1.42 for predicting no change", "least_change_taken_as_resolved": "0.95 eV"}}}, "known_limit": "Our DFT code often warns that a k-mesh, which is shifted off Γ, lacks the crystal's symmetry. For 107 bulk crystals with that warning, the HSE06 gaps were within 0.1 eV of VASP's. Its effect on the slabs is untested.", "warnings": ["Nothing tests how far the two crystals would react in time, or whether this interface could be grown. Other faces, endings or oxygen contents can give very different values."], "caution": "Some of these results are doubtful; see the notes after them.", "substrate": {"formula": "Si", "space_group": "Fd-3m", "lattice_lengths_A": [5.431, 5.431, 5.431], "face": "(111)", "cells_in_the_ending": 1, "outer_planes_before_relaxing": "Si, Si at 0.8 Å", "hse06_gap_eV": 1.12, "r2scan_rvv10_gap_without_spin_orbit_coupling_eV": 0.72, "spin_orbit_coupling_included": false, "bare_ionisation_energy_eV": 5.18, "bare_electron_affinity_eV": 4.06}, "film": {"formula": "Rb2Se", "space_group": "Fm-3m", "lattice_lengths_A": [7.993, 7.993, 7.993], "face": "(111)", "cells_in_the_ending": 1, "outer_planes_before_relaxing": "Rb, Se at 1.2 Å, Rb at 2.3 Å", "on_the_relaxed_bare_face": "each element's outermost atom lies at a depth of 0.0 Å for Rb and 1.1 Å for Se", "note": "The lattice lengths are the unstrained crystal's, and the bare levels the strained film's.", "hse06_gap_eV": 2.63, "r2scan_rvv10_gap_without_spin_orbit_coupling_eV": 2.12, "spin_orbit_coupling_included": true, "bare_ionisation_energy_eV": 3.51, "bare_electron_affinity_eV": 0.88}, "fit": "4 cells of Rb₂Se(111) on 9 of Si(111), with [01-1] along [10-1], in 114.9 Å² and 201 atoms; the film is strained by +1.9% and +1.9% in the plane and −1.6% along its normal", "values": {"valence_offset_eV": null, "conduction_offset_eV": null, "work_of_separation_J_per_m2": null, "shortest_distance_across_A": null, "interface_dipole_eV": null, "alignment": null}, "standard_errors": {}, "definitions": {"valence_offset_eV": "The film's valence edge less the substrate's.", "conduction_offset_eV": "The film's conduction edge less the substrate's.", "work_of_separation_J_per_m2": "The energy to part the interface into two relaxed slabs, with the film still strained.", "shortest_distance_across_A": "The shortest distance between an atom of the substrate and one of the film.", "interface_dipole_eV": "How far joining raises the film's levels against the substrate's, from where a common vacuum level puts them."}, "search": ["Si ends, before relaxing and in one cell of its face, in Si, Si at 0.8 Å", "Rb₂Se ends, before relaxing and in one cell of its face, in Rb, Se at 1.2 Å, Rb at 2.3 Å", "the far face of Si, away from the interface, is capped with hydrogen, which the count of atoms includes"], "other_endings": [], "bonding": null, "structure": {"cell_A": [[11.521, 0.0, 0.0], [-5.76, 9.977, 0.0], [0.0, 0.0, 56.0]], "symbols": "Si Si Si Si Si Si Si Si Si Si Si Si Si Si Si Si H Si Si Si Si Si Si Si Si Si Si Si Si Si Si Si Si H Si Si Si Si Si Si Si Si Si Si Si Si Si Si Si Si H Si Si Si Si Si Si Si Si Si Si Si Si Si Si Si Si H Si Si Si Si Si Si Si Si Si Si Si Si Si Si Si Si H Si Si Si Si Si Si Si Si Si Si Si Si Si Si Si Si H Si Si Si Si Si Si Si Si Si Si Si Si Si Si Si Si H Si Si Si Si Si Si Si Si Si Si Si Si Si Si Si Si H Si Si Si Si Si Si Si Si Si Si Si Si Si Si Si Si H Rb Se Rb Rb Se Rb Rb Se Rb Rb Se Rb Rb Se Rb Rb Se Rb Rb Se Rb Rb Se Rb Rb Se Rb Rb Se Rb Rb Se Rb Rb Se Rb Rb Se Rb Rb Se Rb Rb Se Rb Rb Se Rb", "substrate_atoms": 153, "positions_from_the_learned_potential_A": [[0.01, 0.0, 8.01], [1.93, 1.11, 8.76], [1.93, 1.11, 11.11], [0.01, 2.22, 11.89], [-0.0, 2.22, 14.24], [0.0, 0.0, 15.02], [0.0, 0.0, 17.38], [1.92, 1.11, 18.16], [1.92, 1.11, 20.51], [0.0, 2.22, 21.3], [0.0, 2.22, 23.65], [0.0, 0.0, 24.43], [5.73, 9.96, 26.79], [1.9, 1.1, 27.49], [1.87, 1.09, 29.85], [-0.03, 2.22, 30.46], [0.01, 0.01, 6.52], [-1.91, 3.33, 8.01], [0.01, 4.44, 8.76], [0.01, 4.44, 11.11], [-1.91, 5.55, 11.89], [-1.92, 5.54, 14.24], [-1.92, 3.33, 15.02], [-1.92, 3.33, 17.38], [-0.0, 4.43, 18.16], [-0.0, 4.43, 20.51], [-1.92, 5.54, 21.3], [-1.92, 5.54, 23.65], [-1.92, 3.33, 24.43], [9.58, 3.32, 26.8], [-0.02, 4.44, 27.56], [-0.1, 4.48, 29.93], [-1.94, 5.54, 30.98], [-1.91, 3.33, 6.52], [-3.83, 6.66, 8.01], [-1.91, 7.76, 8.76], [-1.91, 7.76, 11.11], [-3.83, 8.87, 11.89], [-3.84, 8.87, 14.24], [-3.84, 6.65, 15.02], [-3.84, 6.65, 17.38], [-1.92, 7.76, 18.16], [-1.92, 7.76, 20.51], [-3.84, 8.87, 21.3], [-3.84, 8.87, 23.65], [-3.84, 6.65, 24.43], [7.66, 6.64, 26.8], [-1.93, 7.74, 27.56], [-1.93, 7.66, 29.93], [-3.86, 8.85, 30.44], [-3.83, 6.66, 6.52], [3.85, 0.0, 8.01], [5.77, 1.11, 8.76], [5.77, 1.11, 11.11], [3.85, 2.22, 11.89], [3.84, 2.22, 14.24], [-1.92, 9.98, 15.02], [-1.92, 9.98, 17.38], [5.76, 1.11, 18.16], [5.76, 1.11, 20.51], [3.84, 2.22, 21.3], [3.84, 2.22, 23.65], [3.84, 0.0, 24.43], [-1.92, 9.96, 26.78], [5.76, 1.11, 27.52], [5.84, 1.16, 29.89], [3.82, 2.21, 30.25], [3.85, 0.01, 6.52], [1.93, 3.33, 8.01], [3.85, 4.44, 8.76], [3.85, 4.44, 11.11], [1.93, 5.55, 11.89], [1.92, 5.54, 14.24], [1.92, 3.33, 15.02], [1.92, 3.33, 17.38], [3.84, 4.43, 18.16], [3.84, 4.43, 20.51], [1.92, 5.54, 21.3], [1.92, 5.54, 23.65], [1.92, 3.33, 24.43], [1.91, 3.34, 26.78], [3.84, 4.44, 27.53], [3.91, 4.49, 29.89], [1.91, 5.5, 30.44], [1.93, 3.33, 6.52], [0.01, 6.66, 8.01], [1.93, 7.76, 8.76], [1.93, 7.76, 11.11], [0.01, 8.87, 11.89], [-0.0, 8.87, 14.24], [0.0, 6.65, 15.02], [0.0, 6.65, 17.38], [1.92, 7.76, 18.16], [1.92, 7.76, 20.51], [0.0, 8.87, 21.3], [0.0, 8.87, 23.65], [0.0, 6.65, 24.43], [0.0, 6.66, 26.79], [1.93, 7.77, 27.58], [1.96, 7.79, 29.98], [-0.04, 8.89, 30.43], [0.01, 6.66, 6.52], [7.69, 0.0, 8.01], [9.61, 1.11, 8.76], [9.61, 1.11, 11.11], [7.69, 2.22, 11.89], [7.68, 2.22, 14.24], [7.68, 0.0, 15.02], [7.68, 0.0, 17.38], [9.6, 1.11, 18.16], [9.6, 1.11, 20.51], [7.68, 2.22, 21.3], [7.68, 2.22, 23.65], [7.68, 0.0, 24.43], [1.92, 9.98, 26.78], [9.58, 1.1, 27.6], [9.5, 1.11, 29.98], [7.64, 2.24, 30.92], [7.69, 0.01, 6.52], [5.77, 3.33, 8.01], [7.69, 4.44, 8.76], [7.69, 4.44, 11.11], [5.77, 5.55, 11.89], [5.76, 5.54, 14.24], [5.76, 3.33, 15.02], [5.76, 3.33, 17.38], [7.68, 4.43, 18.16], [7.68, 4.43, 20.51], [5.76, 5.54, 21.3], [5.76, 5.54, 23.65], [5.76, 3.33, 24.43], [5.78, 3.34, 26.78], [7.68, 4.43, 27.63], [7.68, 4.44, 30.02], [5.76, 5.5, 30.93], [5.77, 3.33, 6.52], [3.85, 6.66, 8.01], [5.77, 7.76, 8.76], [5.77, 7.76, 11.11], [3.85, 8.87, 11.89], [3.84, 8.87, 14.24], [3.84, 6.65, 15.02], [3.84, 6.65, 17.38], [5.76, 7.76, 18.16], [5.76, 7.76, 20.51], [3.84, 8.87, 21.3], [3.84, 8.87, 23.65], [3.84, 6.65, 24.43], [3.84, 6.66, 26.78], [5.74, 7.75, 27.6], [5.71, 7.67, 29.99], [3.88, 8.9, 30.89], [3.85, 6.66, 6.52], [4.32, 5.83, 49.48], [1.44, 4.17, 48.37], [4.33, 2.51, 47.21], [1.45, 4.17, 44.89], [4.33, 2.51, 43.79], [4.33, 5.83, 42.68], [4.33, 2.51, 40.35], [4.33, 5.83, 39.24], [1.45, 4.17, 38.14], [4.3, 5.83, 35.44], [1.47, 4.18, 34.79], [4.65, 2.71, 33.42], [1.44, 0.84, 49.48], [4.32, 9.16, 48.37], [-4.31, 7.5, 47.21], [4.33, 9.16, 44.89], [-4.31, 7.5, 43.79], [1.45, 0.85, 42.68], [-4.31, 7.5, 40.35], [1.45, 0.85, 39.24], [4.33, 9.16, 38.14], [1.57, 0.93, 35.36], [3.95, 8.94, 33.19], [-4.01, 7.17, 33.43], [-1.44, 5.83, 49.48], [7.2, 4.17, 48.37], [-1.43, 2.51, 47.21], [7.21, 4.17, 44.89], [-1.43, 2.51, 43.79], [-1.43, 5.83, 42.68], [-1.43, 2.51, 40.35], [-1.43, 5.83, 39.24], [7.21, 4.17, 38.14], [-1.43, 5.84, 35.87], [7.22, 4.18, 34.96], [-1.57, 2.95, 33.43], [7.2, 0.84, 49.48], [-1.44, 9.16, 48.37], [1.45, 7.5, 47.21], [-1.43, 9.16, 44.89], [1.45, 7.5, 43.79], [7.21, 0.85, 42.68], [1.45, 7.5, 40.35], [7.21, 0.85, 39.24], [-1.43, 9.16, 38.14], [7.18, 0.83, 35.44], [-1.43, 9.18, 34.79], [0.86, 7.16, 33.35]], "relaxed_positions_A": [[0.01, 0.0, 8.01], [1.93, 1.11, 8.76], [1.93, 1.11, 11.11], [0.01, 2.22, 11.89], [0.0, 2.22, 14.24], [0.0, 0.0, 15.02], [0.0, 0.0, 17.38], [1.92, 1.11, 18.16], [1.92, 1.11, 20.51], [0.0, 2.22, 21.3], [0.0, 2.22, 23.65], [0.0, 0.0, 24.43], [5.71, 9.95, 26.79], [1.89, 1.09, 27.47], [1.88, 1.09, 29.86], [-0.06, 2.25, 30.26], [0.01, 0.01, 6.52], [-1.91, 3.33, 8.01], [0.01, 4.44, 8.76], [0.01, 4.44, 11.11], [-1.91, 5.55, 11.89], [-1.92, 5.54, 14.24], [-1.92, 3.33, 15.02], [-1.92, 3.33, 17.38], [0.0, 4.43, 18.16], [0.0, 4.43, 20.51], [-1.92, 5.54, 21.3], [-1.92, 5.54, 23.65], [-1.92, 3.33, 24.43], [9.57, 3.32, 26.8], [-0.02, 4.42, 27.57], [-0.08, 4.54, 29.94], [-1.93, 5.54, 30.99], [-1.91, 3.33, 6.52], [-3.83, 6.66, 8.01], [-1.91, 7.76, 8.76], [-1.91, 7.76, 11.11], [-3.83, 8.87, 11.89], [-3.84, 8.87, 14.24], [-3.84, 6.65, 15.02], [-3.84, 6.65, 17.38], [-1.92, 7.76, 18.16], [-1.92, 7.76, 20.51], [-3.84, 8.87, 21.3], [-3.84, 8.87, 23.65], [-3.84, 6.65, 24.43], [7.66, 6.63, 26.8], [-1.94, 7.75, 27.56], [-1.89, 7.65, 29.94], [-3.85, 8.82, 30.27], [-3.83, 6.66, 6.52], [3.85, 0.0, 8.01], [5.77, 1.11, 8.76], [5.77, 1.11, 11.11], [3.85, 2.22, 11.89], [3.84, 2.22, 14.24], [-1.92, 9.98, 15.02], [-1.92, 9.98, 17.38], [5.76, 1.11, 18.16], [5.76, 1.11, 20.51], [3.84, 2.22, 21.3], [3.84, 2.22, 23.65], [3.84, 0.0, 24.43], [-1.92, 9.96, 26.78], [5.75, 1.12, 27.54], [5.87, 1.16, 29.92], [3.85, 2.24, 30.09], [3.85, 0.01, 6.52], [1.93, 3.33, 8.01], [3.85, 4.44, 8.76], [3.85, 4.44, 11.11], [1.93, 5.55, 11.89], [1.92, 5.54, 14.24], [1.92, 3.33, 15.02], [1.92, 3.33, 17.38], [3.84, 4.43, 18.16], [3.84, 4.43, 20.51], [1.92, 5.54, 21.3], [1.92, 5.54, 23.65], [1.92, 3.33, 24.43], [1.91, 3.33, 26.78], [3.85, 4.41, 27.55], [3.93, 4.52, 29.93], [1.94, 5.53, 30.52], [1.93, 3.33, 6.52], [0.01, 6.66, 8.01], [1.93, 7.76, 8.76], [1.93, 7.76, 11.11], [0.01, 8.87, 11.89], [0.0, 8.87, 14.24], [0.0, 6.65, 15.02], [0.0, 6.65, 17.38], [1.92, 7.76, 18.16], [1.92, 7.76, 20.51], [0.0, 8.87, 21.3], [0.0, 8.87, 23.65], [0.0, 6.65, 24.43], [0.0, 6.65, 26.8], [1.92, 7.76, 27.6], [1.98, 7.79, 30.0], [-0.01, 8.9, 30.46], [0.01, 6.66, 6.52], [7.69, 0.0, 8.01], [9.61, 1.11, 8.76], [9.61, 1.11, 11.11], [7.69, 2.22, 11.89], [7.68, 2.22, 14.24], [7.68, 0.0, 15.02], [7.68, 0.0, 17.38], [9.6, 1.11, 18.16], [9.6, 1.11, 20.51], [7.68, 2.22, 21.3], [7.68, 2.22, 23.65], [7.68, 0.0, 24.43], [1.92, 9.97, 26.79], [9.58, 1.11, 27.6], [9.47, 1.11, 29.99], [7.65, 2.27, 30.93], [7.69, 0.01, 6.52], [5.77, 3.33, 8.01], [7.69, 4.44, 8.76], [7.69, 4.44, 11.11], [5.77, 5.55, 11.89], [5.76, 5.54, 14.24], [5.76, 3.33, 15.02], [5.76, 3.33, 17.38], [7.68, 4.43, 18.16], [7.68, 4.43, 20.51], [5.76, 5.54, 21.3], [5.76, 5.54, 23.65], [5.76, 3.33, 24.43], [5.79, 3.34, 26.79], [7.68, 4.44, 27.65], [7.7, 4.45, 30.02], [5.79, 5.51, 30.93], [5.77, 3.33, 6.52], [3.85, 6.66, 8.01], [5.77, 7.76, 8.76], [5.77, 7.76, 11.11], [3.85, 8.87, 11.89], [3.84, 8.87, 14.24], [3.84, 6.65, 15.02], [3.84, 6.65, 17.38], [5.76, 7.76, 18.16], [5.76, 7.76, 20.51], [3.84, 8.87, 21.3], [3.84, 8.87, 23.65], [3.84, 6.65, 24.43], [3.83, 6.64, 26.79], [5.75, 7.74, 27.6], [5.69, 7.66, 29.98], [3.9, 8.91, 30.9], [3.85, 6.66, 6.52], [4.33, 5.84, 49.35], [1.45, 4.18, 48.23], [4.33, 2.52, 47.07], [1.46, 4.18, 44.76], [4.34, 2.52, 43.65], [4.34, 5.85, 42.54], [4.34, 2.52, 40.21], [4.34, 5.85, 39.11], [1.46, 4.18, 38.0], [4.31, 5.83, 35.35], [1.47, 4.13, 34.65], [4.57, 2.66, 33.32], [1.45, 0.86, 49.35], [4.33, 9.17, 48.23], [-4.31, 7.51, 47.07], [4.34, 9.17, 44.76], [-4.3, 7.51, 43.65], [1.46, 0.86, 42.54], [-4.3, 7.51, 40.21], [1.46, 0.86, 39.11], [4.34, 9.17, 38.0], [1.56, 0.92, 35.48], [4.04, 9.0, 33.21], [-4.0, 7.25, 33.32], [-1.43, 5.84, 49.35], [7.21, 4.18, 48.23], [-1.43, 2.52, 47.07], [7.22, 4.18, 44.76], [-1.42, 2.52, 43.65], [-1.42, 5.85, 42.54], [-1.42, 2.52, 40.21], [-1.42, 5.85, 39.11], [7.22, 4.18, 38.0], [-1.43, 5.84, 35.75], [7.24, 4.2, 34.8], [-1.49, 2.91, 33.32], [7.21, 0.86, 49.35], [-1.44, 9.17, 48.23], [1.45, 7.51, 47.07], [-1.42, 9.17, 44.76], [1.46, 7.51, 43.65], [7.22, 0.86, 42.54], [1.46, 7.51, 40.21], [7.22, 0.86, 39.11], [-1.42, 9.17, 38.0], [7.19, 0.84, 35.35], [-1.46, 9.22, 34.65], [0.9, 7.19, 33.3]], "largest_force_eV_per_A": 0.215}, "spins_of_the_dangling_bonds": ["from a start with opposed spins, and in our DFT code's spheres, the 9 atoms with dangling bonds on Si's joining face keep 0.23 µB, of both signs, when it's bare, and 0.00 to 0.19 µB, of both signs, in the joined cell", "spin on the dangling bonds of its joining face lowers Si's bare slab by 0.21 J/m², once it's relaxed again", "starting the dangling bonds with spin lowers the joined cell by 0.04 J/m²"], "notes_on_the_results": {"warnings": ["Alone, the slab of Si isn't fully reconstructed, and only its spins keep states out of the depths of its gap. Its bare levels, the dipole and the work may therefore be far from a real surface's, and so may the line-up where the crystals hardly bond.", "The joined cell has next to no gap in r²SCAN, so the offsets depend on how the states there are filled.", "The joined cell has rearranged, moving an atom of Se in Rb₂Se by 1.4 Å, and another search could end elsewhere.", "The dangling bonds' spins were started only in the collinear ways that the method names, on structures that were found without them. r²SCAN often favours magnetism too much, and the real face may have none."], "why_null": "Values of valence_offset_eV, conduction_offset_eV, work_of_separation_J_per_m2, shortest_distance_across_A, interface_dipole_eV, alignment and bonding that aren't known to be sound are left out."}, "run_times": ["structure search with the learned potential PET-MAD and D3 (201 atoms): 490 s on 16 vCPUs (AMD EPYC).", "r²SCAN+rVV10 potentials and edges of a bulk crystal in our DFT code, 2 runs (2 to 3 atoms): 5 s each on 16 vCPUs (AMD EPYC, Intel Xeon).", "HSE06 band edges of a bulk crystal in our DFT code, 2 runs (2 to 3 atoms): 5 to 6 s each on 16 vCPUs (AMD EPYC, Intel Xeon).", "r²SCAN+rVV10 relaxation of a slab in our DFT code, 3 runs (48 to 201 atoms): 33 to 368 s each on 16 vCPUs (AMD EPYC).", "r²SCAN+rVV10 single point of a slab in our DFT code, 3 runs (48 to 201 atoms): 18 to 99 s each on 16 vCPUs (AMD EPYC, Intel Xeon).", "r²SCAN+rVV10 single point of a slab, from further starts of its spins, in our DFT code, 4 runs (153 to 201 atoms): 111 to 585 s each on 16 vCPUs (Intel Xeon).", "r²SCAN+rVV10 relaxation of a slab, from further starts of its spins, in our DFT code (153 atoms): 764 s on 16 vCPUs (Intel Xeon).", "HSE06 band edges of Si, at listed points and over the zone, in our DFT code (2 atoms): 7 s on 16 vCPUs (AMD EPYC).", "HSE06 band edges of Rb₂Se, at listed points and over the zone, in our DFT code (3 atoms): 12 s on 16 vCPUs (Intel Xeon)."]}